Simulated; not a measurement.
{"property": "hyperfine couplings of a paramagnetic defect, as ESR and ENDOR would see them", "host": "germanium", "formula": "Ge", "defect": "Fe on a site of Ge", "symbol": "Fe_Ge", "charge": -1, "spin_S": "5/2", "method": "HSE06 in the plane-wave PAW program VASP 6.6.1 (a patched build), in a supercell at a fixed spin. The starting structure and the spin came from an earlier search over sites, shapes and spins, in r²SCAN and HSE06 in our DFT code.", "no_result": "Its calculation didn't finish. So it has no couplings here, which says nothing of the real defect's.", "run_times": ["an HSE06 relaxation and hyperfine couplings in VASP, with no result as it passed its time limit, 2 runs: 60,004 s each on 32 vCPUs (AMD EPYC)."]}